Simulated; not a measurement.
{"formula": "Fr2RbYBr6", "space_group": "Fm-3m", "property": "relaxed structure and formation energy", "method": {"name": "r²SCAN+rVV10", "program": "dft", "known_error": "On compounds with a large volume per atom in our tests, it missed measured formation enthalpies by 0.06 eV per atom and volumes by 1.7% on average."}, "notes": ["A learned potential took the relaxation's first steps, and DFT finished it. No distortion of lower symmetry was looked for, except any that an order of spins or orbitals brings, so the crystal may be unstable against one.", "The values with spin–orbit coupling rest on a further run, with no atom moved. All the others leave it out.", "The hull is built from a list of measured and predicted phases of these elements, in the same method. Most of those were relaxed by a learned potential and then loosely by DFT, which in a few left the potential's cell as it was.", "Our list of phases has no other structure of this formula, so none was compared.", "Nearly all the compounds of Fr from which the hull is built are copies of like elements' compounds, so a missing competing phase is likelier than usual.", "Francium has no stable isotope, so this crystal is radioactive.", "The gap of a halide in r²SCAN+rVV10 is typically 25 to 35% too narrow, by our tests."], "structure": {"cell": {"a": 11.885}, "sites": [["Fr", "8c", 0.25, 0.25, 0.25], ["Rb", "4a", 0, 0, 0], ["Y", "4b", 0.5, 0.5, 0.5], ["Br", "24e", 0.2673, 0, 0]], "relaxed_in": "r²SCAN+rVV10", "before_relaxation": {"source": "a guess, made by putting other elements into another crystal's structure, with its cell estimated from like compounds, by learned potentials and a fit to DFT's volumes", "space_group": "Fm-3m", "cell": {"a": 12.133}, "sites": [["Fr", "8c", 0.25, 0.25, 0.25], ["Rb", "4a", 0, 0, 0], ["Y", "4b", 0.5, 0.5, 0.5], ["Br", "24e", 0.268, 0, 0]]}}, "values": {"formation_energy_eV_per_atom": -2.079, "energy_above_hull_meV_per_atom": 31, "band_gap_eV": 4.7, "gap_is_direct": true, "least_direct_gap_eV": 4.7, "density_g_per_cm3": 4.35, "volume_Å3_per_atom": 41.97, "magnetic_order": "none", "formation_energy_with_spin_orbit_eV_per_atom": -2.075, "band_gap_with_spin_orbit_eV": 4.61, "least_direct_gap_with_spin_orbit_eV": 4.61, "dimensions_of_bonding": 3, "is_polar": false, "nearest_neighbours_Å": {"Y–Br": 2.77, "Rb–Br": 3.18, "Fr–Br": 4.21}, "neighbours": {"Fr": "12 Br at 4.21 Å [FrBr₁₂ cuboctahedron]", "Rb": "6 Br at 3.18 Å [RbBr₆ octahedron]", "Y": "6 Br at 2.77 Å [YBr₆ octahedron]", "Br": "1 Y at 2.77 Å, 1 Rb at 3.18 Å and 4 Fr at 4.21 Å"}, "lowest_mixture_of_other_formulas": [{"formula": "Fr3YBr6", "space_group": "C2/c", "share_of_atoms": 0.667, "formation_energy_eV_per_atom": -2.113, "structure_is_by_analogy": true}, {"formula": "Rb3YBr6", "space_group": "Pnma", "share_of_atoms": 0.333, "formation_energy_eV_per_atom": -2.104, "structure_is_by_analogy": true}], "energy_above_that_mixture_meV_per_atom": 31}, "notes_on_the_results": {"notes": ["The formation energy is relative to bcc Fr (a calculated form, as the solid has never been made), bcc Rb, hcp Y (ferromagnetic in r²SCAN+rVV10, unlike the real metal; the moments lower that metal by about 40 meV per Y atom) and solid Br₂.", "The relaxed crystal is itself among the listed phases, one built by analogy with a form of Cs₂RbYBr₆.", "No moments survive from a start with parallel spins.", "The band gap is direct, at Γ."]}, "run_times": {"relaxation_and_ground_state": ["The learned potential PET-MAD, first guess at the structure, which DFT may not use (10 atoms): 17 s on 4 vCPUs (Intel Xeon).", "r²SCAN+rVV10 single point, 2 runs (10 atoms): 18 s (16 k-points) and 48 s (3×3×3 k-mesh, spin-polarised) on 4 vCPUs (Intel Xeon).", "r²SCAN+rVV10 relaxation (10 atoms, 3×3×3 k-mesh, 6 steps): 99 s on 4 vCPUs (Intel Xeon).", "r²SCAN+rVV10 relaxation (10 atoms, 5×5×5 k-mesh, 2 steps): 10 s on 16 vCPUs (AMD EPYC).", "r²SCAN+rVV10 single point with band energies, 2 runs (10 atoms, 3×3×3 k-mesh): 20 s (bands at 2 k-points) and 30 s (bands at 22 k-points) on 4 vCPUs (Intel Xeon).", "r²SCAN+rVV10+SOC single point with band energies (10 atoms, 16 k-points, bands at 6 k-points): 15 s on 16 vCPUs (AMD EPYC).", "Together these used 22 vCPU-minutes."]}}